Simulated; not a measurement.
{"title": "Ordered monolayers of R–NH₂ (R = octyl) on bare Pt(111)", "method": "Plane-wave PAW DFT in VASP 6.6.1, at 0 K with no vibrations. rev-vdW-DF2 relaxed the structures, and r²SCAN+rVV10, optB88-vdW and BEEF-vdW are single points on those. The three vdW-DFs use VASP's recommended PAW datasets at 500 eV, and r²SCAN+rVV10 harder ones at 600 eV. The single points have real-space projectors, a dipole correction and on a metal a finer mesh of k-points than the relaxations. Smearing is Gaussian, of 0.15 eV on a metal and otherwise 0.03, and energies are extrapolated to none. At each density, rigid molecules with extended chains were packed from random starts, the learned potential PET-MAD-S with D3 relaxed and varied the best of those, and DFT relaxed the lowest few. The free molecule is the lowest of up to four conformers, with its chain extended.", "known_errors": "This kind of calculation missed our marks against measured monolayers, each of which was compared at its measured density, or else at the one with the lowest energy per molecule. For 33 layers the change of work function was off by 0.5 to 0.6 eV (69 to 87%, by the functional), mostly too negative, which is about as poor as guessing one value. Only 8 of those were measured from a clean face, and there rev-vdW-DF2 was off by 0.4 eV (56%). The tilts of 22 were off by 23° (109%), mostly too large. The thicknesses of 13 were off by 18%, and the densities of 18 by 19%, both mostly too small. The energies are unchecked. A second, harder search of 55 random layers found a packing over 0.1 eV lower for 3 of them, by up to 0.3 eV (16%). It moved their changes of work function, which depend strongly on the packing, by about 0.14 eV (12%) on average, and by up to 1.6 eV. Finer k-points moved 16 layers' energies by at most 0.02 eV (0.3% on average). The layer is a perfect crystal with at most three molecules in its cell, on a flat face. So small a cell can space the heads unevenly, which overstates a layer's crowding. A real layer has disordered chains, domains and pinholes, and may rebuild the face, as thiolates do on Cu, Ag and Au by binding adatoms. The search started from the stated form of the head, with acidic protons free to move, so another form may be lower. No barrier to forming the layer, or to its falling apart, was calculated. The energies leave out the entropy that a gas loses on binding, and any solvent, so they don't by themselves say which density forms. ", "face": {"name": "bare Pt(111)", "made": "The slab was cut from the bulk crystal, with 4 atomic layers. The lowest 2 are held at the bulk's places. It keeps the lattice constants of r²SCAN+rVV10, and was relaxed again in each layer's own cell."}, "molecule": {"formula": "C₈H₁₉N", "smiles": "NCCCCCCCC", "R": "octyl"}, "equation": "R–NH₂ → RNH₂*", "notation": "* marks what is on the face, and a negative energy is downhill from the clean face and the gas. A tilt is from the face's normal, and the thickness runs from the clean face's highest atom to each molecule's highest, both other than H, and is averaged over the cell's molecules. The change of work function is that of the vacuum level over the face, against that under the slab.", "layers": [{"molecules_per_nm²": 5.0, "area_per_molecule_Å²": 20.0, "molecules_in_the_cell": 1, "k_points": "10×10", "energy_of_the_equation_per_molecule_eV": {"rev-vdW-DF2": -1.52, "r²SCAN+rVV10": -1.66, "optB88-vdW": -1.77, "BEEF-vdW": -0.93}, "energy_per_area_in_rev-vdW-DF2_eV_per_nm²": -7.6, "change_of_work_function_eV": {"rev-vdW-DF2": -3.72, "r²SCAN+rVV10": -3.77, "optB88-vdW": -3.69, "BEEF-vdW": -3.64}, "work_function_of_the_clean_slab_eV": {"rev-vdW-DF2": 5.99, "r²SCAN+rVV10": 5.84, "optB88-vdW": 5.99, "BEEF-vdW": 5.92}, "tilt_of_each_tail_degrees": [30], "thickness_Å": 11.0, "gauche_bonds_within_the_cell's_tails": 0, "each_molecule's_bonds_to_the_face_Å": ["N–Pt 2.17"], "packings_relaxed_with_the_potential": 57, "DFT's_other_packings_above_it_eV_per_molecule": [0.0, 0.0]}, {"molecules_per_nm²": 4.28, "area_per_molecule_Å²": 23.4, "molecules_in_the_cell": 2, "k_points": "4×9", "energy_of_the_equation_per_molecule_eV": {"rev-vdW-DF2": -1.62, "r²SCAN+rVV10": -1.78, "optB88-vdW": -1.86, "BEEF-vdW": -1.06}, "energy_per_area_in_rev-vdW-DF2_eV_per_nm²": -7.0, "change_of_work_function_eV": {"rev-vdW-DF2": -3.39, "r²SCAN+rVV10": -3.43, "optB88-vdW": -3.36, "BEEF-vdW": -3.3}, "work_function_of_the_clean_slab_eV": {"rev-vdW-DF2": 5.99, "r²SCAN+rVV10": 5.84, "optB88-vdW": 5.99, "BEEF-vdW": 5.92}, "tilt_of_each_tail_degrees": [41, 42], "thickness_Å": 9.9, "gauche_bonds_within_the_cell's_tails": 0, "each_molecule's_bonds_to_the_face_Å": ["N–Pt 2.17", "N–Pt 2.15"], "packings_relaxed_with_the_potential": 80, "DFT's_other_packings_above_it_eV_per_molecule": [0.05]}, {"molecules_per_nm²": 3.75, "area_per_molecule_Å²": 26.7, "molecules_in_the_cell": 1, "k_points": "8×9", "energy_of_the_equation_per_molecule_eV": {"rev-vdW-DF2": -1.72, "r²SCAN+rVV10": -1.89, "optB88-vdW": -1.96, "BEEF-vdW": -1.13}, "energy_per_area_in_rev-vdW-DF2_eV_per_nm²": -6.4, "change_of_work_function_eV": {"rev-vdW-DF2": -3.16, "r²SCAN+rVV10": -3.21, "optB88-vdW": -3.15, "BEEF-vdW": -3.09}, "work_function_of_the_clean_slab_eV": {"rev-vdW-DF2": 5.99, "r²SCAN+rVV10": 5.85, "optB88-vdW": 6.0, "BEEF-vdW": 5.92}, "tilt_of_each_tail_degrees": [50], "thickness_Å": 8.7, "gauche_bonds_within_the_cell's_tails": 0, "each_molecule's_bonds_to_the_face_Å": ["N–Pt 2.15"], "packings_relaxed_with_the_potential": 68, "DFT's_other_packings_above_it_eV_per_molecule": [0.01, 0.01]}], "between_the_densities": {"molecules_per_nm²_with_the_lowest_energy_per_molecule": {"rev-vdW-DF2": 3.75, "r²SCAN+rVV10": 3.75, "optB88-vdW": 3.75, "BEEF-vdW": 3.75}, "one_density_is_within_0.05_eV_of_the_lowest_in_every_method": true, "energy_of_each_added_molecule_eV": {"from 3.75 to 4.28 per nm²": {"rev-vdW-DF2": -1.0, "r²SCAN+rVV10": -1.0, "optB88-vdW": -1.2, "BEEF-vdW": -0.6}, "from 4.28 to 5.00 per nm²": {"rev-vdW-DF2": -0.9, "r²SCAN+rVV10": -1.0, "optB88-vdW": -1.2, "BEEF-vdW": -0.1}}, "note": "An added molecule's energy is a small difference between two layers, which magnifies their errors several times."}, "structure_of_one_layer": {"molecules_per_nm²": 5.0, "cell_Å": [[-4.163, 2.404, 0.0], [0.0, -4.807, 0.0], [0.0, 0.0, 36.0]], "atoms_Å": ["Pt -1.39 -0.80 1.00 held", "Pt 0.00 -1.60 3.27 held", "Pt -2.76 0.01 5.55", "Pt -1.33 -0.80 7.85", "Pt -2.78 1.60 1.00 held", "Pt -1.39 0.80 3.27 held", "Pt -4.14 2.40 5.54", "Pt -2.70 -3.21 7.91", "Pt 0.00 -3.21 1.00 held", "Pt -2.78 -1.60 3.27 held", "Pt -1.38 -2.42 5.57", "Pt -4.10 -0.81 7.85", "N -2.94 -3.24 10.07", "C -1.97 -2.51 10.91", "C -2.45 -2.27 12.34", "C -1.47 -1.41 13.13", "C -1.95 -1.08 14.54", "C -0.99 -0.18 15.31", "C -1.45 0.19 16.72", "C -0.46 1.09 17.45", "C -0.91 1.45 18.87", "H -3.01 -4.24 10.29", "H -3.88 -2.82 10.12", "H -1.77 -1.55 10.39", "H -1.02 -3.08 10.87", "H -3.43 -1.76 12.30", "H -2.62 -3.23 12.86", "H -1.29 -0.47 12.58", "H -0.49 -1.92 13.19", "H -2.94 -0.58 14.48", "H -2.12 -2.01 15.11", "H 0.00 -0.68 15.37", "H -0.82 0.75 14.73", "H -1.61 -0.73 17.31", "H -2.44 0.69 16.66", "H -0.31 2.01 16.86", "H 0.52 0.59 17.49", "H -1.03 0.55 19.49", "H -1.88 1.98 18.86", "H -0.17 2.11 19.37"]}, "run_times": ["rev-vdW-DF2 relaxation of a molecule in VASP, with the learned potential PET-MAD-S choosing the steps, 2 runs (28 atoms): 209 to 240 s each on 32 vCPUs (AMD EPYC, Intel Xeon).", "single points of a molecule in VASP, in rev-vdW-DF2, optB88-vdW, BEEF-vdW (28 atoms): 288 s on 32 vCPUs (AMD EPYC).", "single points of a molecule in VASP, in r²SCAN+rVV10 (28 atoms): 267 s on 32 vCPUs (AMD EPYC).", "search over packings with the learned potential PET-MAD-S and D3, 2 runs (40 to 44 atoms): 212 to 215 s each on 16 vCPUs (AMD EPYC, Intel Xeon).", "rev-vdW-DF2 relaxation in VASP, with the learned potential PET-MAD-S choosing the steps, 14 runs (12 to 44 atoms): 555 to 3,145 s each on 16 vCPUs (AMD EPYC, Intel Xeon).", "single points in VASP, in rev-vdW-DF2, optB88-vdW, BEEF-vdW, 7 runs (12 to 44 atoms): 1,459 to 2,993 s each on 16 vCPUs (AMD EPYC, Intel Xeon).", "single points in VASP, in r²SCAN+rVV10, 6 runs (12 to 84 atoms): 1,723 to 6,886 s each on 32 vCPUs (AMD EPYC, Intel Xeon).", "single points in VASP, in rev-vdW-DF2, with spin, 2 runs (40 to 44 atoms): 742 to 896 s each on 16 vCPUs (AMD EPYC, Intel Xeon).", "search over packings with the learned potential PET-MAD-S and D3 (84 atoms): 271 s on 32 vCPUs (Intel Xeon).", "rev-vdW-DF2 relaxation in VASP, with the learned potential PET-MAD-S choosing the steps, 3 runs (84 atoms): 2,391 to 2,531 s each on 32 vCPUs (AMD EPYC, Intel Xeon).", "single points in VASP, in rev-vdW-DF2, optB88-vdW, BEEF-vdW (84 atoms): 3,006 s on 32 vCPUs (Intel Xeon).", "single points in VASP, in rev-vdW-DF2, with spin (84 atoms): 1,584 s on 32 vCPUs (AMD EPYC)."]}